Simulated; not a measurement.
{"formula": "Y2PdGe3", "space_group": "Pmm2", "property": "Bader charges", "method": {"name": "r²SCAN, with Bader's analysis of the density", "program": "our DFT code", "known_error": "In our tests on over 100 crystals, our DFT code's and VASP's mean charges of an element differed by 0.01 e in the median, and by about 0.3 e at most, in perchlorates, where our DFT code's match a calculation with all the electrons."}, "notes": ["Sites are numbered by element in the order of the structure's list, and are given only where an element's atoms differ by 0.05 e or more.", "A Bader charge is not an oxidation state: in a salt it's usually smaller, and in an alloy it also counts how the atoms share the space.", "Our own script averages the atoms' charges, and gives any maximum of the density on a bond between two like atoms of a non-metal or metalloid to those atoms.", "Electrons between the atoms, as in an electride, count as an atom's unless the density has a maximum there."], "structure": {"cell": {"a": 4, "b": 4.371, "c": 7.119}, "sites": [["Y", "1a", 0, 0, 0], ["Y", "1b", 0, 0.5, 0.4967], ["Pd", "1c", 0.5, 0, 0.6723], ["Ge", "1c", 0.5, 0, 0.3337], ["Ge", "1d", 0.5, 0.5, 0.1669], ["Ge", "1d", 0.5, 0.5, 0.8236]], "relaxed_in": "r²SCAN", "starting_structure": "a guess, made by putting other elements into another crystal's structure, and relaxing or resizing it with learned potentials"}, "values": {"mean_charges_e": {"Y": 1.73, "Pd": -1.09, "Ge": -0.79}, "charges_of_unlike_sites_e": {"Ge1": -0.77, "Ge2": -0.9, "Ge3": -0.7}, "mean_basin_volumes_Å3": {"Y": 16.1, "Pd": 23.6, "Ge": 22.9}}, "ground_state": {"method": "r²SCAN", "program": "our DFT code", "energy_above_hull_meV_per_atom": 37, "magnetic_order": "none"}, "notes_on_the_results": {"notes": ["The remaining notes are on the crystal's structure and ground state.", "Another structure of this formula, one built by analogy with a form of Y₂PdSi₃, in space group P6/mmm, lies 30 meV per atom below the crystal."]}, "run_times": {"this_property": ["Our DFT code, r²SCAN single point with Bader charges (6 atoms, 720 k-points): 48 s on 4 vCPUs (Intel Xeon)."]}}